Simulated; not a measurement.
{"film": "amorphous In–Ga–Zn oxide (In:Ga:Zn = 1:4:1)", "defect": "one added F", "series": "Added F atoms in amorphous In–Ga–Zn oxide (In:Ga:Zn = 1:4:1), from site to site", "method": "Plane-wave PAW DFT in our DFT code, at the one k-point (¼, ¼, ¼) and at the film's own fixed lattice. r²SCAN found the structures, with the middle of a smooth cutoff at 330 eV in the searches and then at 540 eV. HSE06, DD-PBE0 and HISS are single points at those structures, at 510 eV. DD-PBE0 has 1/ε∞ = 0.294 of exact exchange, by the film's calculated ε∞, and HISS is a double range-separated hybrid. An even number of electrons was relaxed without spin, and then tested for a lower magnetic state in r²SCAN, but not in the hybrids. \"HSE06, relaxed\" is no single point, but has each structure converged again in HSE06. At each charge DFT relaxed starting structures about the site. Where a first round of those gave a form of the wanted sort, with an even number of electrons, a learned potential proposed more. The lowest form of that sort was taken, which needn't be the lowest in the cell. Where hops were searched, it then settled, step by step, into any lower minimum that it reaches with its charge kept, either over less than 0.2 eV or, if that minimum is no hop away, by a way no higher than its lowest hop. The film wasn't annealed about it. Only the ion F⁻ was searched, between the film's atoms or in the place of an O that it pushes out. The first starts lay within about 3.5 Å of the chosen O, and were followed wherever they relaxed to. A hop moves the defect by over 1.5 Å, or changes which anions are bonded to each other. It keeps its charge all the way, and in r²SCAN has a barrier back of at least 0.15 eV. Ways on which the charge leaves for a band weren't aimed at, and don't count. A move of under 2.5 Å counts only if the ion both loses a metal and gains one. Changing places with an O was hardly searched. A hop may only cross the void that it's in, and leaving that can take several times as much, so the lowest doesn't show how mobile it is. A hop's barrier is r²SCAN's highest saddle over the start, with no zero-point energy or correction for images. Where it has several, those within 0.1 eV of that one were tested too, and some lower ones, as where its prefactor is large. Its rate adds the waiting time over any of them that lengthens the wait by a quarter or more in some method. An untested one may still be the slowest. A rate is along that one way, and counts no time in any minimum but the start. A hop's end may fall further. A single hop may be undone, so these aren't the activation energies of diffusion. Climbing-image nudged elastic bands (NEBs) ran towards the likeliest neighbouring minima. A saddle was sought at each hump, and any that converged was relaxed down both sides, until saddles, or NEBs with no hump, joined the two ends, or a few rounds had run. The lowest hops found are given, with each sort of end in turn. Rates are from harmonic transition-state theory with quantum modes and no thermal expansion, times Skodje and Truhlar's tunnelling factor for a parabolic barrier. A prefactor is one saddle's rate divided by exp(−barrier/kT), so it includes the zero-point energy, which the barrier leaves out. Every method's rate has r²SCAN's prefactor, in which any other mode within 15 cm⁻¹ of zero counts as 15. The modes are the whole cell's, at the lower cutoff. Structures and charges are r²SCAN's. A way that was still unjoined after a few rounds of NEBs was dropped, unless those put it under every joined hop, in which case more were run. In, Ga and Zn count as bonded to O, F or N within 2.65, 2.35 and 2.5 Å, and to Cl within 0.35 more. Two anions are bonded within 2.1 Å, or 2.3 with Cl. A metal's count of O leaves out an added O₂. Its bond to O is broken or made if it passes that length by 0.15 Å on both sides.", "film's_making": "The film is modelled by 8 cubic, periodic and stoichiometric cells of 174 atoms, with no surface and no hydrogen of their own. A learned potential cooled each from a melt, at 10 K/ps from 1,900 to 700 K, at no pressure. r²SCAN relaxed the cells to zero pressure, though a cube keeps a shear stress of about 1 GPa, and aged them: it put a vacancy (neutral, and +2) or a proton at each O, or a hydride beside each metal atom, relaxed, undid that and relaxed again, and kept any form that was over 0.04 eV lower with no O–O or metal–metal bond. A wider search can still find lower ones. A sputtered or ALD film isn't made so, and its structure may differ.", "known_errors": "At 14 sites of seven such defects in two compositions, r²SCAN's search was repeated with about twice the starts and paths. Two, of F and Cl in an O's place, found lower starts and hadn't ended. Of the others' 14 lowest barriers, eight stayed within 0.05 eV, and six fell, by 3 to 23%, so a lower hop is often missed. Converged again in cells four times as large, in r²SCAN at the lower cutoff, 13 barriers moved by 0.06 eV (root mean square; 4% of their mean), and one of them by about 20%. Another, which moves 26 atoms, didn't converge there. At the same structures, 94 r²SCAN barriers, none of them O₂'s, differed in VASP by 0.05 eV (root mean square; 4% of their mean), and the oxide ion's by 9%. Against the RPA at the same structures, 131 barriers of F, Cl, N₂ and the oxide ion differed by 8% in r²SCAN, 4% in HSE06, 5% in DD-PBE0 and 14% in HISS (root mean squares, over their mean of 1.3 eV). These defects' prefactors weren't tested, and nor was the harmonic approximation.", "lab_check": "We know of no measured barrier or rate that is surely this defect's, so these values are unchecked.", "cell": {"atoms": "In12 Ga48 Zn12 O102", "side_Å": 12.8, "film's_density_g/cm³": 5.53}, "site": "cell 8, site 73, an O that was chosen at random, apart from its cell's others", "charges": [{"charge": "−1", "start": {"it_is": "a fluoride ion", "its_anions": [{"atom": "F", "its_metals_(and_how_many_O_each_has)": "Ga at 1.84 Å (3 O), Ga at 2.19 Å (5 O)", "Bader_charge_e": -0.79}]}, "search": "42 relaxations at neighbouring places, 55 NEBs and 41 saddles, some of which may be the same", "hops": [{"hop": "F moves to another place", "its_move_Å": 1.97, "its_metals": {"kept": "none", "lost": "Ga2", "gained": "InGa2"}, "saddles_on_the_way": 5, "at_the_highest": "a rearrangement on the way", "film's_change": {"furthest_move": "F by 1.97 Å", "move_over_0.5_Å": "1 F, 6 O, 4 Ga and 1 In", "bonds_broken": "1 In–O and 5 Ga–O", "bonds_made": "2 In–O and 4 Ga–O"}, "saddle": {"its_unstable_mode_moves_most": "Ga", "its_anions": [{"atom": "F", "its_metals_(and_how_many_O_each_has)": "Ga at 1.96 Å (3 O), Ga at 2.16 Å (4 O), In at 2.25 Å (5 O)", "Bader_charge_e": -0.79}], "moving_O's_metals": "Ga at 1.85 Å (4 O), In at 2.10 Å (5 O), In at 2.16 Å (5 O)", "atoms_within_3.5_Å_of_the_moving_O_xyz": "O 0.00 0.00 0.00; Ga -1.72 -0.68 -0.05; In 1.30 -1.38 0.91; In 0.11 2.01 0.79; Ga 0.16 0.69 -2.53; F 0.39 2.29 -1.43; O -1.86 2.26 -0.23; O 1.83 -1.91 -1.31; O -2.61 -0.22 1.47; O -2.59 -0.23 -1.60; O 2.83 1.03 -0.55; O -0.42 -1.03 -2.90; O -1.87 -2.52 -0.22; O 1.91 1.47 2.02; O 0.52 -1.18 2.95; O -1.14 2.00 2.54; O 0.45 -3.30 0.93", "imaginary_wavenumber_cm⁻¹": 43}, "end": {"it_is": "a fluoride ion", "its_anions": [{"atom": "F", "its_metals_(and_how_many_O_each_has)": "Ga at 1.96 Å (3 O), Ga at 2.06 Å (4 O), In at 2.33 Å (5 O)", "Bader_charge_e": -0.79}]}, "end_over_the_start_eV": {"r²SCAN": 1.09, "HSE06": 0.97, "DD-PBE0": 0.91, "HISS": 0.75, "HSE06, relaxed": 0.98}, "barrier_eV": {"r²SCAN": 1.26, "HSE06": 1.16, "DD-PBE0": 1.12, "HSE06, relaxed": 1.17}, "barrier's_range_across_methods": {"eV": 0.24, "percent_of_their_mean": 21}, "zero-point_change_eV": 0.07, "other_saddles_that_slow_it": [{"over_r²SCAN's_highest_eV": {"r²SCAN": -0.01, "HSE06": 0.02, "DD-PBE0": 0.05, "HISS": 0.12}, "imaginary_wavenumber_cm⁻¹": 82, "zero-point_change_eV": 0.03, "prefactor_THz": {"100 °C": 0.77, "250 °C": 0.94, "400 °C": 1.0}}], "rates": {"100 °C": {"prefactor_THz": 0.068, "log10_of_the_rate_per_second": {"r²SCAN": -6.2, "HSE06": -4.9, "DD-PBE0": -4.4, "HISS": -3.6, "HSE06, relaxed": -5.0}, "range_in_decades": 2.6}, "250 °C": {"prefactor_THz": 0.098, "log10_of_the_rate_per_second": {"r²SCAN": -1.2, "HSE06": -0.3, "DD-PBE0": 0.1, "HISS": 0.8, "HSE06, relaxed": -0.3}, "range_in_decades": 2.0}, "400 °C": {"prefactor_THz": 0.12, "log10_of_the_rate_per_second": {"r²SCAN": 1.6, "HSE06": 2.3, "DD-PBE0": 2.6, "HISS": 3.2, "HSE06, relaxed": 2.3}, "range_in_decades": 1.6}}, "notes": ["Its rates count the other saddle given too, while the barrier and the prefactor beside them are those of r²SCAN's highest alone. A height over it is from single points at both saddles, as the search left them, with spin tested only at a narrow gap. Relaxed HSE06 takes HSE06's."]}, {"hop": "F moves to another place", "its_move_Å": 4.16, "its_metals": {"kept": "none", "lost": "Ga2", "gained": "InGa"}, "saddles_on_the_way": 2, "film's_change": {"furthest_move": "F by 4.16 Å", "move_over_0.5_Å": "1 F, 2 Ga and 3 O", "bonds_broken": "1 In–O and 2 Ga–O", "bonds_made": "3 Ga–O"}, "saddle": {"its_unstable_mode_moves_most": "F", "its_anions": [{"atom": "F", "its_metals_(and_how_many_O_each_has)": "Zn at 1.96 Å (4 O)", "Bader_charge_e": -0.8}], "atoms_within_3.5_Å_of_the_moving_F_xyz": "F 0.00 0.00 0.00; Zn -0.20 -0.90 1.73; O 1.61 1.81 0.51; O -1.66 -1.81 0.62; O -1.45 1.37 1.63; Ga -0.19 2.50 0.71; In -2.65 -0.03 0.19; Ga 2.63 0.57 -0.33; O -0.04 -1.77 -2.11; Ga -1.04 -2.70 -0.86; O -0.08 2.80 -1.18; O 2.55 -0.05 -2.06; O 1.29 0.42 3.04; O 3.17 -0.68 0.91; O -2.80 1.88 -0.75; Ga -1.47 2.19 -2.25", "imaginary_wavenumber_cm⁻¹": 122}, "end": {"it_is": "a fluoride ion", "its_anions": [{"atom": "F", "its_metals_(and_how_many_O_each_has)": "Ga at 1.96 Å (5 O), In at 2.24 Å (5 O)", "Bader_charge_e": -0.79}]}, "end_over_the_start_eV": {"r²SCAN": 0.35, "HSE06": 0.22, "DD-PBE0": 0.16, "HISS": 0.04, "HSE06, relaxed": 0.23}, "barrier_eV": {"r²SCAN": 1.41, "HSE06": 1.32, "DD-PBE0": 1.31, "HISS": 1.3, "HSE06, relaxed": 1.32}, "barrier's_range_across_methods": {"eV": 0.1, "percent_of_their_mean": 8}, "zero-point_change_eV": 0.04, "rates": {"100 °C": {"prefactor_THz": 0.27, "log10_of_the_rate_per_second": {"r²SCAN": -7.6, "HSE06": -6.3, "DD-PBE0": -6.3, "HISS": -6.2, "HSE06, relaxed": -6.4}, "range_in_decades": 1.4}, "250 °C": {"prefactor_THz": 0.34, "log10_of_the_rate_per_second": {"r²SCAN": -2.0, "HSE06": -1.2, "DD-PBE0": -1.1, "HISS": -1.0, "HSE06, relaxed": -1.2}, "range_in_decades": 1.0}, "400 °C": {"prefactor_THz": 0.37, "log10_of_the_rate_per_second": {"r²SCAN": 1.0, "HSE06": 1.7, "DD-PBE0": 1.7, "HISS": 1.8, "HSE06, relaxed": 1.7}, "range_in_decades": 0.8}}}], "barriers_of_the_other_hops_that_were_found,_in_r²SCAN_at_the_lower_cutoff_eV": [1.49, 1.83, 2.17, 2.18, 2.45, 2.46], "notes": ["While its hops were searched, it settled 0.06 eV under the first search's lowest form, in r²SCAN, and they start from there.", "r²SCAN's search also met a minimum 0.33 eV under the start, with the defect 4.2 Å away and 7 of the atoms moved by over 0.5 Å."]}], "note_on_the_runs": "A run of rough relaxations has up to four, with the time of all and the steps of the longest.", "run_times": ["rough r²SCAN relaxations of a search, in our DFT code, 12 runs (175 atoms): 125 to 1,838 s each on 4 vCPUs (AMD EPYC, AMD EPYC 9755, Intel Xeon).", "rough r²SCAN bands, with their saddles and descents, in our DFT code, 55 runs (175 atoms): 247 to 6,405 s each on 4 vCPUs (AMD EPYC, AMD EPYC 9755, Intel Xeon).", "r²SCAN saddle search and single point, in our DFT code, 2 runs (175 atoms): 255 to 706 s each on 8 vCPUs (AMD EPYC, Intel Xeon).", "single points in HSE06, DD-PBE0, HISS, with the search for lower states, in our DFT code, 4 runs (175 atoms): 39 to 49 s each on one H100.", "HSE06 saddle search and single point, in our DFT code, 2 runs (175 atoms): 34 to 38 s each on one H100.", "r²SCAN relaxation and single point, in our DFT code, 2 runs (175 atoms): 452 to 585 s each on 8 vCPUs (Intel Xeon).", "HSE06 relaxation and single point, in our DFT code, 2 runs (175 atoms): 22 to 23 s each on one H100.", "the whole cell's rough r²SCAN force constants, by finite differences, in our DFT code, 4 runs (175 atoms): 219 to 256 s each on one H100.", "single points in r²SCAN, HSE06, DD-PBE0, HISS, with the search for lower states, in our DFT code, 2 runs (175 atoms): 48 to 53 s each on one H100."]}